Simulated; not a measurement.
{"formula": "(S8)3(PBr3)", "space_group": "R3m", "property": "relaxed structure and formation energy", "method": {"name": "r²SCAN+rVV10", "program": "dft", "known_error": "On crystals of molecules or chains in our tests, it missed measured formation enthalpies by 0.07 eV per atom and volumes by 3% on average. Its competing phases and elements may have used any of our builds. Put on one zero, their energies agreed within 0.13 meV per atom in nine of ten, but about one magnetic run in fifty ended in another state."}, "notes": ["A learned potential took the relaxation's first steps, and DFT finished it. No distortion of lower symmetry was looked for, except any that an order of spins or orbitals brings, so the crystal may be unstable against one.", "The hull is built from a list of measured and predicted phases of these elements, in the same method. Most of those were relaxed by a learned potential and then loosely by DFT, which in a few left the potential's cell as it was.", "The cohesive energy is relative to free atoms, and not to free molecules.", "A label such as S1 counts that element's sites, in the structure's order.", "Our list of phases has no other structure of this formula, so none was compared.", "In a crystal of molecules, the gap in r²SCAN+rVV10 was typically 35 to 45% narrower than by G₀W₀ in our tests."], "structure": {"cell": {"a": 24.364, "c": 4.312}, "sites": [["P", "3a", 0, 0, 0.0344], ["S", "9b", 0.0908, 0.9092, 0.1921], ["S", "9b", 0.203, 0.797, 0.2757], ["S", "18c", 0.0368, 0.2106, 0.4315], ["S", "18c", 0.0393, 0.423, 0.9053], ["S", "18c", 0.1169, 0.3687, 0.4955], ["Br", "9b", 0.2857, 0.7143, 0.4671]], "relaxed_in": "r²SCAN+rVV10", "before_relaxation": {"source": "a guess, made by putting other elements into another crystal's structure, and relaxing or resizing it with learned potentials", "space_group": "R3m", "cell": {"a": 25.131, "c": 4.657}, "sites": [["P", "3a", 0, 0, 0], ["S", "9b", 0.0896, 0.9104, 0.2171], ["S", "9b", 0.1986, 0.8014, 0.2693], ["S", "18c", 0.0376, 0.208, 0.438], ["S", "18c", 0.0452, 0.429, 0.9179], ["S", "18c", 0.1156, 0.3624, 0.478], ["Br", "9b", 0.287, 0.713, 0.453]]}}, "values": {"formation_energy_eV_per_atom": -0.056, "energy_above_hull_meV_per_atom": 8, "cohesive_energy_eV_per_atom": 2.98, "band_gap_eV": 2.47, "gap_is_direct": false, "least_direct_gap_eV": 2.58, "density_g_per_cm3": 2.34, "volume_Å3_per_atom": 26.39, "magnetic_order": "none", "dimensions_of_bonding": 0, "is_polar": true, "nearest_neighbours_Å": {"S–S": 2.05, "P–Br": 2.25}, "neighbours": {"P": "3 Br at 2.25 Å", "S1, S2, S3, S4 and S5": "2 S at 2.05 to 2.06 Å (106 to 109° apart)", "Br": "1 P at 2.25 Å"}, "lowest_mixture_of_other_formulas": [{"formula": "S", "share_of_atoms": 0.821}, {"formula": "PSBr3", "space_group": "Pa-3", "share_of_atoms": 0.179, "formation_energy_eV_per_atom": -0.355, "structure_is_from": "our own calculations"}], "energy_above_that_mixture_meV_per_atom": 8}, "notes_on_the_results": {"notes": ["The strongest bonds, judged by their lengths, form separate S₈ and PBr₃ groups, and the shortest contact between those is S–S at 3.31 Å. That joins two of one kind of part, and not parts of different kinds.", "The formation energy is relative to black P (measured enthalpies usually start from red P or else from white P, which lies higher), orthorhombic S₈ and solid Br₂.", "No moments survive from a start with parallel spins.", "The band gap is indirect, from the zone-boundary point k = (0, 1, 0.5) to a point near k = (0.11, 0.89, 0.22). The least direct gap lies at a point near k = (0.89, 0.06, 0.42). Here k is in the reciprocal axes of the conventional cell."]}, "run_times": {"relaxation_and_ground_state": ["The learned potential PET-MAD, first guess at the structure, which DFT may not use (28 atoms): 13 s on 4 vCPUs (AMD EPYC).", "r²SCAN+rVV10 single point (28 atoms, 20 k-points, spin-polarised): 8 s on 16 vCPUs (AMD EPYC).", "r²SCAN+rVV10 relaxation, 2 runs (28 atoms): 10 s (64 k-points, 2 steps) and 56 s (20 k-points, 10 steps) on 16 vCPUs.", "r²SCAN+rVV10 single point with band energies, 2 runs (28 atoms, 28 k-points): 11 s (bands at 32 k-points) and 12 s (bands at 37 k-points) on 16 vCPUs (AMD EPYC).", "Together these used 27 vCPU-minutes."]}}